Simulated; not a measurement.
{"reaction": "WH2Cp2 + CH3OH → WH(CH3O)Cp2 + H2", "what": "Protolysis in the gas: the CH3O of CH3OH takes the place of H on W, and that leaves with its H.", "abbreviations": {"Cp": "cyclopentadienyl, C5H5"}, "about": "One reaction of two uncharged molecules in the gas. The first is a precursor for atomic layer or chemical vapour deposition, a fragment of one or the product of its earlier exchanges, and the other a co-reactant, etchant, by-product or radical that it may meet. Such reactions run where doses overlap, and are only analogues of those on a surface. The reaction was listed by rule, so the same pair may react faster in another way, and its molecules may never have been made. Each is taken as a monomer, though some, such as BH3 and many of Al's, dimerise. Formulas show which atoms are joined, and no multiple bonds.", "method": {"program": "PySCF 2.15.1, in Gaussian basis sets with density fitting. Elements beyond Kr have scalar-relativistic core potentials, and lighter ones no relativity.", "search": "The learned potential OrbMol-v2 searched each molecule's shapes, conformers and spins. It sought the path from random guesses with the bonds half made, and by drawing the free molecules together, and followed each saddle down on both sides. Isomers of one complex are taken to interconvert freely.", "structures": "The lowest few forms of each molecule and the lowest path's saddles were relaxed in ωB97X-D3(BJ), in def2-TZVP with def2-SVP on C and H. So were that path's intermediates, and the reactants' complex and the deepest one where the potential binds them by over 34 kJ/mol, in one whole spin. That functional also gave the harmonic vibrations (by finite differences), the dipoles, the Mayer bond orders and the Hirshfeld charges, whose free atoms are spherical, spin-restricted Hartree–Fock ones.", "energies": "Single points on those structures in def2-TZVPD, with no counterpoise correction. ωB97M-V is the main method, and each molecule has the spin that is lowest in it. Open shells are unrestricted, and so is a singlet saddle, pair's complex or molecule with a partly filled d shell, where ωB97X-D3(BJ) finds that lower. Those states were tested for stability only in that functional, from which the others start. The d⁰ molecules of Cr, Ru and Os were tested too, unless a doubt says otherwise, but are taken as open shells only where all four functionals prefer that by 8 kJ/mol or more, since exact exchange favours it. Other singlet molecules are restricted and untested. r²SCAN has no exact exchange, and usually puts barriers too low. Spin–orbit coupling is left out, but for the levels of free O, OH and halogen atoms, which are from separate first-order PBE0 runs in our DFT code.", "thermal_terms": "Ideal gases at 1 bar, of rigid rotors with unscaled harmonic vibrations, each in one conformer. The entropy of modes under about 100 cm⁻¹ is damped by Grimme's formula. All the methods share these terms.", "rates": "Transition-state theory from the free reactants over each saddle, with Eckart's tunnelling. That is in series with their meeting, as hard spheres 5 Å across, and with the products' parting, by detailed balance with such a meeting (or for a single product, with its falling apart at kT/h). They're forward rates, in the limit of high pressure, with any complex in a steady state. An error of 10 kJ/mol changes one eightfold at 300 °C. The shared entropies' error can be tenfold too, and isn't in the spread."}, "known_errors": ["Against measurements on small molecules, ωB97M-V missed three of our five marks. Its reaction enthalpies are off by 7 kJ/mol on average (8%) in 27 cases with no transition metal, which passed, and by 20 (24%) in 14 with one, which missed. Its 16 rates of abstraction are off threefold on average, which passed. Its 12 other rates are off twentyfold, and their changes between like cases by 106%, which missed. The worst are its only two of transition metals: Ti(NMe2)4 with NH3 is ten million times too slow, for no known reason, and Fe(CO)4 with H2, which changes spin, 20,000 times too fast. Its 20 activation energies are off by 7 kJ/mol (42%), which missed. In that order CCSD(T), which lacks that Ti case, is off by 6%, 16%, elevenfold, eightfold and 21%. Four more cases have no calculated rate. Nearly all the rates are of silanes and germanes, and none is of Mo, W, Ru, Rh or Ir, nor of an exchange between centres, a silylation, an addition to an oxo or a transfer of O.", "In 47 random cases with a rate, most of them small, a separate search from other random starts gave one over ten times higher in 1 (2%), by 300,000 times, and over ten times lower in 2.", "DFT refines only the potential's lowest saddle for a stage, unless that fails. "], "molecules": {"WH2Cp2": {"spin": "singlet", "reacting_bonds": ["W–H 1.70 Å, order 0.90"], "charges_e": ["W +0.17"], "dipole_D": 1.55, "symmetry_number": 2}, "CH3OH": {"spin": "singlet", "reacting_bonds": ["H–O 0.96 Å, order 0.98"], "dipole_D": 1.78, "symmetry_number": 1}, "WH(CH3O)Cp2": {"spin": "singlet", "reacting_bonds": ["W–O 2.03 Å, order 0.84"], "charges_e": ["W +0.33"], "dipole_D": 2.31, "symmetry_number": 1}, "H2": {"spin": "singlet", "reacting_bonds": ["H–H 0.76 Å, order 1.00"], "dipole_D": 0.0, "symmetry_number": 2}}, "reaction_enthalpy_at_298_K_kJ_mol": {"ωB97M-V": 14.9, "PW6B95-D3(BJ)": 11.5, "PBE0-D3(BJ)": 20.9, "r²SCAN-D4": 0.9, "range": "20.0 kJ/mol, 166% of their mean size", "signs": "too near zero to tell"}, "of_which_zero_point_kJ_mol": -18.6, "reaction_entropy_at_298_K_J_mol_K": -49.1, "ωB97M-V_reaction_free_energy_at_1_bar_kJ_mol": {"100 °C": 33.4, "200 °C": 38.1, "300 °C": 42.5, "400 °C": 46.7}, "paths": [{"whole_spin": "singlet", "tries": 208, "path": "The lowest found. A lower one may exist.", "stages": [{"saddle_between": "the reactants' complex and the products' complex, by descents in DFT", "imaginary_mode_cm-1": "1375i", "enthalpy_over_the_free_reactants_at_298_K_kJ_mol": {"ωB97M-V": 226.8, "PW6B95-D3(BJ)": 219.3, "PBE0-D3(BJ)": 218.3, "r²SCAN-D4": 200.6, "range": "26.2 kJ/mol, 12% of their mean size", "signs": "agree"}, "of_which_zero_point_kJ_mol": -12.6, "entropy_at_298_K_J_mol_K": -155.6, "parting": ["W–H 2.39 Å, order 0.38", "H–O 1.22 Å, order 0.38"], "forming": ["W–O 2.58 Å, order 0.32", "H–H 0.99 Å, order 0.56"], "other_bonds_between_the_two": ["W–H 2.41 Å, order 0.12"], "charge_on_the_first_reactants_atoms_e": 0.25, "structure_Å": "W 0.00 0.00 0.00; C 0.00 -1.95 -1.24; H 0.29 -2.92 -0.84; C -1.30 -1.34 -1.19; H -2.21 -1.81 -0.82; C -1.23 -0.05 -1.84; H -2.05 0.62 -2.05; C 0.13 0.10 -2.30; H 0.52 0.95 -2.85; C 0.85 -1.06 -1.95; H 1.92 -1.21 -2.10; C -1.66 0.94 1.15; H -2.50 1.48 0.72; C -1.61 -0.47 1.44; H -2.41 -1.19 1.26; C -0.38 -0.76 2.13; H -0.04 -1.73 2.50; C 0.30 0.48 2.29; H 1.31 0.60 2.67; C -0.46 1.51 1.70; H -0.17 2.56 1.65; H 0.22 1.58 -0.52; H 2.10 -1.10 0.32; C 2.95 1.64 -0.59; H 3.16 0.89 -1.39; H 2.35 2.45 -1.04; H 3.92 2.07 -0.29; O 2.29 1.06 0.50; H 2.36 -0.16 0.44"}], "lowest_complexes_found": [{"what": "the reactants' complex", "enthalpy_over_the_free_reactants_at_298_K_kJ_mol": {"ωB97M-V": -30.1, "PW6B95-D3(BJ)": -27.7, "PBE0-D3(BJ)": -30.5, "r²SCAN-D4": -29.6, "range": "2.8 kJ/mol, 9% of their mean size", "signs": "agree"}, "entropy_at_298_K_J_mol_K": -129.5, "parting": ["W–H 1.71 Å, order 0.88", "H–O 0.98 Å, order 0.93"], "forming": ["W–O 3.69 Å, order 0.00", "H–H 1.91 Å, order 0.02"], "charge_on_the_first_reactants_atoms_e": 0.08}]}], "rates": {"°C": [100, 200, 300, 400], "log10_rate_constant_cm3_per_molecule_and_s": {"ωB97M-V": [-45.6, -39.1, -34.7, -31.6], "PW6B95-D3(BJ)": [-44.6, -38.3, -34.0, -31.0], "PBE0-D3(BJ)": [-44.5, -38.2, -33.9, -30.9], "r²SCAN-D4": [-42.0, -36.2, -32.3, -29.5], "range": [3.6, 2.9, 2.4, 2.1]}, "ωB97M-V_log10_chance_per_collision": [-36.3, -29.8, -25.4, -22.3], "ωB97M-V_limited_at_300_°C_by": "a saddle", "ωB97M-V_tunnelling_factor_at_the_highest_saddle": [4.9, 2.4, 1.7, 1.5]}, "run_times": ["search over shapes, conformers and spins, with the learned potential OrbMol-v2, 3 runs (2 to 23 atoms): 12 to 240 s each on 4 vCPUs (AMD EPYC, Intel Xeon).", "ωB97X-D3(BJ) relaxations and vibrations, and single points in four functionals, in PySCF (23 atoms): 2,770 s on 8 vCPUs (Intel Xeon).", "ωB97X-D3(BJ) relaxations and vibrations, and single points in four functionals, in PySCF, 2 runs (2 to 6 atoms): 8 to 31 s each on 4 vCPUs (AMD EPYC).", "search over shapes, conformers and spins, with the learned potential OrbMol-v2 (27 atoms): 269 s on 16 vCPUs (AMD EPYC).", "ωB97X-D3(BJ) relaxations and vibrations, and single points in four functionals, in PySCF (27 atoms): 4,128 s on 16 vCPUs (AMD EPYC).", "search for a reaction's path, with the learned potential OrbMol-v2, 2 runs (29 atoms): 1,722 to 2,155 s each on 16 vCPUs (AMD EPYC).", "ωB97X-D3(BJ) saddle search and vibrations, and single points in four functionals, in PySCF (29 atoms): 6,243 s on 16 vCPUs (Intel Xeon).", "ωB97X-D3(BJ) relaxation of a complex, its vibrations, and single points in four functionals, in PySCF (29 atoms): 2,447 s on 16 vCPUs (AMD EPYC)."]}